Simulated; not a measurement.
{"formula": "K2LuIrO6", "space_group": "Fm-3m", "property": "magnetic ground state among collinear orders", "method": {"name": "r²SCAN", "program": "The DFT code, and the DFT code for spin–orbit coupling, in r²SCAN's locally collinear form", "known_error": "On oxides and halides that come out as metals without a U in our tests, it told rightly whether a magnet has a net moment or is an antiferromagnet in 25 of 44, and gave moments to 32 of 38 that have no magnetic order. Its competing phases and elements may have used any of our builds. Put on one zero, their energies agreed within 0.13 meV per atom in nine of ten, but about one magnetic run in fifty ended in another state."}, "notes": ["The moments are spins alone, and a site's is that within a sphere whose radius is about 0.4 of its atom's shortest bond. That holds only a third to three quarters of a 4d or 5d ion's spin.", "The values with spin–orbit coupling rest on a further run, with no atom moved and the spins started along c. All the others leave it out.", "Without a U, r²SCAN can turn an insulating oxide or halide with moments into a metal.", "The magnetic orders were compared without spin–orbit coupling, which is strong on Ir, and can change which is lowest.", "r²SCAN can give a metal moments that are too large, or that the real one lacks, and can choose the wrong order."], "caution": "Some of these results are doubtful; see the notes after them.", "structure": {"cell": {"a": 8.145}, "sites": [["K", "8c", 0.25, 0.25, 0.25], ["Lu", "4a", 0, 0, 0], ["Ir", "4b", 0.5, 0.5, 0.5], ["O", "24e", 0.2675, 0, 0]], "relaxed_in": "r²SCAN", "starting_structure": "a guess, made by putting other elements into another crystal's structure, and relaxing or resizing it with learned potentials"}, "values": {"magnetic_order": "antiferromagnetic", "kind_of_order_is_decided_in_this_method": true, "net_moment_μB_per_formula_unit": 0.0, "site_moments_μB": {"Ir": [0.64, -0.64], "O": [0.1, -0.1]}, "with_spin_orbit": {"sizes_of_spin_moments_μB": {"Ir": 0.55}}, "without_it_on_the_same_k_points": {"sizes_of_spin_moments_μB": {"Ir": 0.65}}, "list_of_orders": [{"order": "the ground state's order (spins opposed in half of the Ir–Ir pairs at 5.76 Å)", "energy_meV_per_magnetic_atom": -37}, {"order": "spins opposed in 2/3 of the Ir–Ir pairs at 5.76 Å", "energy_meV_per_magnetic_atom": -8.4}, {"order": "parallel spins", "energy_meV_per_magnetic_atom": 0}, {"order": "no moments", "energy_meV_per_magnetic_atom": 50}]}, "ground_state": {"method": "r²SCAN", "program": "The DFT code, and the DFT code for spin–orbit coupling, in r²SCAN's locally collinear form", "energy_above_hull_meV_per_atom": 7}, "notes_on_the_results": {"notes": ["By their coarse meshes of k-points, the list's energies can be several meV off.", "Spins are opposed in half of the Ir–Ir pairs at 5.76 Å and in all at 8.14 Å. The spins form alternating (111) layers, 4.7 Å apart.", "This is the lowest state found from eight collinear starts. The list's distances and energies, per Ir, are from rougher runs with fewer k-points, on the structure relaxed from parallel spins. With the full k-points, and relaxed only where that promised a gain, this state lies 41 meV per Ir below parallel spins. Relaxing this order promised next to no gain, so its structure is the one to which the parallel start relaxed.", "The spins' common axis was held where it started, and another may be lower in energy.", "With spin–orbit coupling, Ir's spin density can point many ways within each atom, and r²SCAN has no unique form for that. The run with it takes the locally collinear form, which follows the spin's direction at each point. The gap and Ir's spin can depend strongly on that choice, and on the code. The projected form, which is the DFT code's default and takes only the spin along one axis, tends to give narrower gaps, and the multicollinear form wider ones. None is known to be the most accurate.", "The integral of the spin density's size, whatever its direction, is 1.51 μB per formula unit with the coupling and 1.72 without it."]}}